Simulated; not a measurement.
{"material": "I4₁/amd TiO₂(112) on Fd-3m MgIn₂S₄(100)", "family": "junctions of semiconductors and insulators", "design": {"substrate": "MgIn2S4", "film": "TiO2 I4_1/amd", "fit": 1}, "method": "One abrupt interface between two stoichiometric slabs in vacuum, at 0 K, with the film strained to the substrate. Indices are on the axes of each space group's standard setting. Each crystal was relaxed beforehand in r²SCAN+rVV10 in VASP. The learned potential PET-MAD ranked its faces and endings, and with D3 chose the arrangement, and but for magnetic metals and some other magnets set the film's thinning and inner displacements and each slab's far face, which DFT holds as they are. r²SCAN+rVV10 in our DFT code (PAW, 480 eV, dipole correction) relaxed up to 6 Å on each side of the interface, and the same atoms of each slab alone, for up to three pairs of endings. The values are those of the pair with the highest work of separation less the cost of its two cuts, which is the potential's less what the bare slabs gain in DFT. Band edges are those of the unstrained bulk crystals in HSE06, plus any spin–orbit shift from r²SCAN in VASP, lined up by the atoms' potentials in each slab's middle, and followed to the interface along any field there.", "check_against_measurements": {"summary": "The valence offsets were compared with published measurements on 103 pairs, whatever face was measured, and the conduction offsets on 40, many of them derived from measured gaps. They were 0.91 and 0.93 eV off (root mean square). Half of the valence offsets were within 0.38 eV, but 19 missed by over 1 eV, and the worst by 3.9 eV. Sorted afterwards, those with a face that is said to be made neutral by a partly filled plane, or with a warning of a field, did no better than predicting no change, and those with a gap of over 6 eV were about 1.2 eV off. The work and the dipole are unchecked. About a fifth of the library was added after this comparison: most of its magnets, ordered alloys and semimetals, every crystal of over 24 atoms, and those with Pr, Nd or a noble gas.", "properties": {"valence offset": {"bar": "missed, with a mean error in a change of 0.92 eV, against a bar of 0.35 and 1.76 for predicting no change", "least_change_taken_as_resolved": "0.95 eV"}, "conduction offset": {"bar": "missed, with a mean error in a change of 0.70 eV, against a bar of 0.35 and 1.42 for predicting no change", "least_change_taken_as_resolved": "0.95 eV"}}}, "known_limit": "Our DFT code often warns that a k-mesh, which is shifted off Γ, lacks the crystal's symmetry. For 107 bulk crystals with that warning, the HSE06 gaps were within 0.1 eV of VASP's. Its effect on the slabs is untested.", "warnings": ["Nothing tests how far the two crystals would react in time, or whether this interface could be grown. Other faces, endings or oxygen contents can give very different values."], "caution": "Some of these results are doubtful; see the notes after them.", "substrate": {"formula": "MgIn2S4", "space_group": "Fd-3m", "lattice_lengths_A": [10.764, 10.764, 10.764], "face": "(100)", "cells_in_the_ending": 1, "outer_planes_before_relaxing": "InS₂, Mg at 1.4 Å, In₂S₄ at 2.8 Å (the cut goes through a plane of In₂S₄, and leaves it partly filled, with InS₂)", "on_the_relaxed_bare_face": "each element's outermost atom lies at a depth of 0.0 Å for S, 0.8 Å for In and 2.1 Å for Mg", "hse06_gap_eV": 2.73, "r2scan_rvv10_gap_without_spin_orbit_coupling_eV": 2.16, "spin_orbit_coupling_included": true, "bare_ionisation_energy_eV": 7.51, "bare_electron_affinity_eV": 4.79}, "film": {"formula": "TiO2", "space_group": "I4_1/amd", "lattice_lengths_A": [3.785, 3.785, 9.516], "face": "(112)", "cells_in_the_ending": 1, "outer_planes_before_relaxing": "O₂, Ti₂ at 1.0 Å, O₂ at 1.9 Å, O₂ at 2.3 Å", "on_the_relaxed_bare_face": "each element's outermost atom lies at a depth of 0.0 Å for O and 1.0 Å for Ti", "note": "The lattice lengths are the unstrained crystal's, and the bare levels the strained film's.", "hse06_gap_eV": 3.59, "r2scan_rvv10_gap_without_spin_orbit_coupling_eV": 2.48, "spin_orbit_coupling_included": false, "bare_ionisation_energy_eV": 8.8, "bare_electron_affinity_eV": 5.2}, "fit": "2 cells of TiO₂(112) on 1 of MgIn₂S₄(100), with [1-31] along [011], in 57.9 Å² and 145 atoms; the film is strained by +0.5% and −1.4% in the plane and +0.5% along its normal", "values": {"valence_offset_eV": -1.28, "conduction_offset_eV": -0.41, "work_of_separation_J_per_m2": 0.88, "shortest_distance_across_A": 1.97, "interface_dipole_eV": 0.0, "alignment": "staggered (type II), with the lower conduction edge in TiO₂ and the higher valence edge in MgIn₂S₄"}, "standard_errors": {}, "definitions": {"valence_offset_eV": "The film's valence edge less the substrate's.", "conduction_offset_eV": "The film's conduction edge less the substrate's.", "work_of_separation_J_per_m2": "The energy to part the interface into two relaxed slabs, with the film still strained.", "shortest_distance_across_A": "The shortest distance between an atom of the substrate and one of the film.", "interface_dipole_eV": "How far joining raises the film's levels against the substrate's, from where a common vacuum level puts them."}, "search": ["the learned potential PET-MAD, with D3's dispersion, relaxed 32 placings, and has a work of separation of 0.89 J/m² for this one", "MgIn₂S₄ ends, before relaxing and in one cell of its face, in InS₂, Mg at 1.4 Å, In₂S₄ at 2.8 Å (the cut goes through a plane of In₂S₄, and leaves it partly filled, with InS₂)", "TiO₂ ends, before relaxing and in one cell of its face, in O₂, Ti₂ at 1.0 Å, O₂ at 1.9 Å, O₂ at 2.3 Å"], "other_endings": [], "bonding": "shortest distance across 1.97 Å (O–Mg, the film's atom first); contacts within 1.17 times their covalent radii and 0.7 Å of both atoms' shortest: O–Mg 1.7 per nm² at 1.97 Å, O–In 1.7 per nm² at 2.13 Å, Ti–S 3.5 per nm² at 2.46–2.51 Å", "structure": {"cell_A": [[7.612, 0.0, 0.0], [0.0, 7.612, 0.0], [0.0, 0.0, 51.84]], "symbols": "S In S Mg S S In In S S Mg S S In In S S Mg S S In In S S Mg S S In In S S Mg S S In In S S Mg S S In In S S Mg S In S O O Ti Ti O O O O Ti Ti O O O O Ti Ti O O O O Ti Ti O O O O Ti Ti O O O O Ti Ti O O O O Ti Ti O O O O Ti Ti O O O O Ti Ti O O O O Ti Ti O O O O Ti Ti O O O O Ti Ti O O O O Ti Ti O O O O Ti Ti O O O O Ti Ti O O O O Ti Ti O O", "substrate_atoms": 49, "positions_from_the_learned_potential_A": [[5.64, 0.52, 6.75], [3.84, 1.77, 7.53], [2.02, 3.24, 7.2], [6.57, 0.06, 8.89], [3.93, 5.58, 9.64], [3.9, 1.94, 10.06], [1.96, 3.84, 9.64], [5.65, 3.88, 10.26], [7.51, 2.09, 10.01], [7.6, 5.63, 9.9], [3.84, 7.39, 11.3], [5.9, 3.85, 12.73], [1.86, 3.84, 12.39], [0.11, 5.74, 12.58], [0.07, 1.94, 12.59], [1.84, 0.02, 12.67], [5.88, 7.59, 12.66], [3.81, 3.81, 13.94], [0.0, 1.8, 15.21], [0.0, 5.81, 15.21], [5.71, -0.0, 15.29], [1.9, -0.0, 15.29], [3.81, 5.81, 15.36], [3.81, 1.8, 15.36], [7.61, 3.81, 16.63], [2.01, -0.0, 17.9], [5.61, -0.0, 17.9], [3.81, 1.9, 17.98], [3.81, 5.71, 17.98], [5.61, 3.81, 18.05], [2.01, 3.81, 18.05], [0.0, 0.0, 19.32], [3.79, 5.66, 20.61], [3.82, 2.07, 20.59], [1.9, 3.86, 20.69], [5.67, 3.91, 20.67], [7.56, 2.09, 20.55], [7.6, 5.62, 20.8], [4.02, 0.07, 22.03], [5.79, 3.8, 23.36], [1.72, 3.68, 23.3], [7.56, 5.69, 23.51], [7.48, 1.83, 23.03], [1.77, 0.02, 23.1], [5.89, 0.01, 23.59], [3.75, 3.56, 24.82], [0.8, 5.63, 25.97], [1.94, 0.14, 25.56], [3.9, 1.43, 26.01], [6.63, 2.58, 45.08], [3.9, 1.51, 45.09], [3.81, 7.53, 44.09], [5.03, 2.5, 44.09], [6.19, 3.97, 43.07], [5.29, 1.07, 43.07], [7.59, 7.27, 42.86], [4.77, 6.28, 42.86], [1.12, 0.84, 41.81], [5.96, 7.42, 41.81], [7.14, 1.07, 40.83], [6.19, 5.83, 40.83], [4.74, 0.55, 40.46], [5.67, 3.43, 40.45], [5.94, 1.75, 39.48], [3.06, 0.82, 39.48], [4.3, 2.0, 38.49], [3.32, 6.79, 38.5], [5.7, 5.37, 38.13], [6.67, 0.58, 38.12], [6.93, 6.54, 37.14], [0.24, 1.81, 37.14], [5.29, 6.79, 36.14], [0.5, 0.17, 36.15], [6.69, 2.55, 35.79], [3.85, 1.57, 35.78], [4.11, 7.53, 34.79], [5.04, 2.8, 34.79], [2.47, 0.17, 33.8], [5.3, 1.15, 33.81], [0.06, 7.35, 33.44], [4.84, 6.37, 33.43], [1.3, 0.91, 32.44], [6.03, 7.59, 32.45], [7.23, 1.19, 31.49], [6.32, 5.94, 31.48], [4.83, 0.63, 31.08], [5.8, 3.54, 31.1], [6.0, 1.88, 30.1], [3.21, 0.92, 30.13], [4.4, 2.08, 29.09], [3.33, 6.94, 28.95], [5.83, 5.52, 28.83], [6.81, 0.67, 28.87], [6.99, 6.84, 27.67], [0.46, 2.04, 27.96], [5.44, 6.74, 26.77], [0.2, 0.77, 26.62], [2.82, 6.39, 45.08], [0.09, 5.31, 45.09], [0.01, 3.72, 44.09], [1.23, 6.31, 44.09], [2.39, 0.17, 43.07], [1.48, 4.88, 43.07], [3.78, 3.46, 42.86], [0.97, 2.47, 42.86], [4.93, 4.65, 41.81], [2.15, 3.62, 41.81], [3.34, 4.88, 40.83], [2.39, 2.02, 40.83], [0.93, 4.36, 40.46], [1.86, 7.23, 40.45], [2.14, 5.55, 39.48], [6.87, 4.63, 39.48], [0.49, 5.8, 38.49], [7.13, 2.98, 38.5], [1.89, 1.56, 38.13], [2.86, 4.39, 38.12], [3.12, 2.74, 37.14], [4.05, 5.62, 37.14], [1.48, 2.99, 36.14], [4.31, 3.97, 36.15], [2.88, 6.36, 35.79], [0.05, 5.38, 35.78], [0.31, 3.72, 34.79], [1.23, 6.61, 34.79], [6.28, 3.98, 33.8], [1.49, 4.96, 33.81], [3.87, 3.54, 33.44], [1.03, 2.56, 33.43], [5.1, 4.71, 32.44], [2.22, 3.79, 32.45], [3.42, 5.01, 31.51], [2.51, 2.12, 31.48], [1.04, 4.45, 31.05], [2.01, 7.32, 31.08], [2.23, 5.69, 30.06], [7.03, 4.78, 30.15], [0.62, 5.9, 29.06], [7.05, 3.18, 29.03], [1.97, 1.66, 28.87], [3.11, 4.46, 28.93], [3.14, 2.99, 27.78], [4.34, 5.72, 27.86], [1.5, 3.14, 26.97], [4.03, 4.32, 26.62]], "relaxed_positions_A": [[5.64, 0.52, 6.75], [3.84, 1.77, 7.53], [2.02, 3.24, 7.2], [6.57, 0.06, 8.89], [3.93, 5.58, 9.64], [3.9, 1.94, 10.06], [1.96, 3.84, 9.64], [5.65, 3.88, 10.26], [7.51, 2.09, 10.01], [7.6, 5.63, 9.9], [3.84, 7.39, 11.3], [5.9, 3.85, 12.73], [1.86, 3.84, 12.39], [0.11, 5.74, 12.58], [0.07, 1.94, 12.59], [1.84, 0.02, 12.67], [5.88, 7.59, 12.66], [3.81, 3.81, 13.94], [0.0, 1.8, 15.21], [0.0, 5.81, 15.21], [5.71, 0.0, 15.29], [1.9, 0.0, 15.29], [3.81, 5.81, 15.36], [3.81, 1.8, 15.36], [7.61, 3.81, 16.63], [2.01, 0.0, 17.9], [5.61, 0.0, 17.9], [3.81, 1.9, 17.98], [3.81, 5.71, 17.98], [5.61, 3.81, 18.05], [2.01, 3.81, 18.05], [0.0, 0.0, 19.32], [3.79, 5.66, 20.62], [3.82, 2.07, 20.6], [1.9, 3.85, 20.69], [5.68, 3.9, 20.67], [7.57, 2.08, 20.58], [7.6, 5.62, 20.8], [4.02, 0.07, 22.02], [5.78, 3.79, 23.37], [1.72, 3.7, 23.31], [7.56, 5.69, 23.51], [7.48, 1.83, 23.06], [1.79, 0.03, 23.12], [5.89, 0.0, 23.58], [3.74, 3.57, 24.83], [0.78, 5.63, 25.99], [1.97, 0.13, 25.59], [3.92, 1.44, 26.03], [6.62, 2.57, 45.1], [3.89, 1.49, 45.1], [3.8, 7.52, 44.1], [5.03, 2.49, 44.1], [6.18, 3.96, 43.08], [5.28, 1.06, 43.08], [7.58, 7.26, 42.87], [4.76, 6.27, 42.87], [1.11, 0.83, 41.82], [5.95, 7.41, 41.82], [7.13, 1.06, 40.84], [6.18, 5.82, 40.84], [4.73, 0.54, 40.47], [5.66, 3.41, 40.46], [5.93, 1.74, 39.49], [3.05, 0.81, 39.49], [4.29, 1.99, 38.5], [3.31, 6.78, 38.51], [5.69, 5.36, 38.14], [6.66, 0.57, 38.13], [6.92, 6.53, 37.15], [0.24, 1.8, 37.15], [5.28, 6.78, 36.16], [0.49, 0.15, 36.16], [6.68, 2.54, 35.8], [3.84, 1.56, 35.79], [4.1, 7.52, 34.8], [5.03, 2.79, 34.8], [2.46, 0.16, 33.81], [5.29, 1.14, 33.82], [0.05, 7.33, 33.45], [4.83, 6.35, 33.44], [1.29, 0.9, 32.45], [6.02, 7.58, 32.46], [7.23, 1.18, 31.49], [6.31, 5.93, 31.48], [4.83, 0.64, 31.09], [5.81, 3.53, 31.11], [6.01, 1.89, 30.11], [3.21, 0.93, 30.14], [4.39, 2.09, 29.11], [3.34, 6.94, 28.96], [5.83, 5.51, 28.83], [6.8, 0.67, 28.86], [6.99, 6.83, 27.68], [0.46, 2.04, 27.94], [5.43, 6.73, 26.78], [0.21, 0.77, 26.62], [2.81, 6.38, 45.1], [0.08, 5.3, 45.1], [-0.0, 3.71, 44.1], [1.22, 6.3, 44.1], [2.38, 0.16, 43.08], [1.47, 4.87, 43.08], [3.78, 3.45, 42.87], [0.96, 2.46, 42.87], [4.92, 4.64, 41.82], [2.15, 3.6, 41.82], [3.33, 4.86, 40.84], [2.38, 2.01, 40.84], [0.92, 4.34, 40.47], [1.85, 7.22, 40.46], [2.13, 5.54, 39.49], [6.86, 4.62, 39.49], [0.48, 5.79, 38.5], [7.12, 2.97, 38.51], [1.88, 1.55, 38.14], [2.86, 4.38, 38.13], [3.12, 2.72, 37.15], [4.04, 5.61, 37.15], [1.47, 2.98, 36.16], [4.3, 3.96, 36.16], [2.87, 6.35, 35.8], [0.04, 5.37, 35.79], [0.3, 3.71, 34.8], [1.22, 6.6, 34.8], [6.27, 3.96, 33.81], [1.48, 4.95, 33.82], [3.86, 3.53, 33.45], [1.03, 2.55, 33.44], [5.09, 4.7, 32.45], [2.21, 3.78, 32.46], [3.42, 5.0, 31.52], [2.5, 2.12, 31.48], [1.04, 4.45, 31.06], [2.01, 7.32, 31.09], [2.24, 5.7, 30.07], [7.03, 4.78, 30.15], [0.62, 5.9, 29.08], [7.06, 3.17, 29.04], [1.97, 1.65, 28.85], [3.11, 4.47, 28.93], [3.13, 2.98, 27.78], [4.34, 5.72, 27.87], [1.5, 3.15, 26.97], [4.04, 4.31, 26.63]], "largest_force_eV_per_A": 0.044}, "notes_on_the_results": {"warnings": ["MgIn₂S₄'s bare levels, and so the dipole, are those of its partly filled plane, and may be far from a real surface's. So may the line-up, where the crystals hardly bond."]}, "run_times": ["structure search with the learned potential PET-MAD and D3 (145 atoms): 254 s on 16 vCPUs (Intel Xeon).", "r²SCAN+rVV10 potentials and edges of a bulk crystal in our DFT code, 2 runs (6 to 14 atoms): 7 to 9 s each on 16 vCPUs (AMD EPYC, Intel Xeon).", "HSE06 band edges of a bulk crystal in our DFT code, 2 runs (6 to 14 atoms): 8 to 21 s each on 16 vCPUs (AMD EPYC, Intel Xeon).", "r²SCAN+rVV10 relaxation of a slab in our DFT code, 3 runs (49 to 145 atoms): 32 to 244 s each on 16 vCPUs (AMD EPYC, Intel Xeon).", "r²SCAN+rVV10 single point of a slab in our DFT code, 3 runs (49 to 145 atoms): 37 to 228 s each on 16 vCPUs (AMD EPYC, Intel Xeon)."]}